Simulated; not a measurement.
{"series": "Pairs of Ga on a site of Zr with a defect on a site of Zr in monoclinic ZrO2, at the charge -2", "what_changes": "the partner", "about": "These values are gathered from the members' own records, and the series may have further members that aren't given here. A pair of members is compared in the methods that have both. The methods disagree on it if two put it in opposite orders, each by more than any stated margin, and it's otherwise too close to tell if one is within that margin. Signs are counted likewise. A percentage is null where the mean size is within the margin. Agreement between methods doesn't show that they're right.", "quantities": [{"quantity": "the relaxation volume with the Fermi level tied to the valence band's edge, in Å³", "methods_and_checks": ["Plane-wave PAW DFT, from supercells' stresses, with each method on its own lattice. Against measurements, and as a share of their mean size, HSE06 missed the volumes of 12 dopants in Si, Ge, GaAs and diamond by 20% on average, the pressure shifts of 16 levels in Si, Ge, GaAs and InP by 19%, and the traceless dipoles of 6 defects in Si and diamond by 26%, with every clear sign right. Most of those levels' shifts are largely the band's own. No other host was checked, and so no oxide or nitride."], "members": [{"member": "Al on a site of Zr", "HSE06": -5.1, "DD-r²SCAN": -2.0, "r²SCAN": -2.1}, {"member": "Ga on a site of Zr", "HSE06": -2.3, "DD-r²SCAN": 0.4, "r²SCAN": 0.4}, {"member": "La on a site of Zr", "HSE06": 10.7, "DD-r²SCAN": 13.1, "r²SCAN": 13.0}, {"member": "Nb on a site of Zr", "note": "In the search this pair lay above its separated parts at every Fermi level, so it isn't bound, and would last only while they can't move.", "HSE06": -1.5, "DD-r²SCAN": 1.2, "r²SCAN": 0.6}], "agreement": {"margin": 0.7, "all methods": {"on_each_member's_sign": {"agree": 2, "disagree": 1, "too_close_to_tell": 1}, "on_each_pair's_order": {"agree": 5, "disagree": 0, "too_close_to_tell": 1}}, "DD-r²SCAN against HSE06": {"on_each_member's_sign": {"agree": 2, "disagree": 1, "too_close_to_tell": 1}, "on_each_pair's_order": {"agree": 6, "disagree": 0}, "mean_difference": 2.73, "mean_absolute_difference_as_percent_of_the_mean_size": 55.6, "mean_absolute_difference_in_changes_between_members_as_percent_of_their_mean_size": 4.4}, "r²SCAN against HSE06": {"on_each_member's_sign": {"agree": 2, "disagree": 0, "too_close_to_tell": 2}, "on_each_pair's_order": {"agree": 5, "disagree": 0, "too_close_to_tell": 1}, "mean_difference": 2.52, "mean_absolute_difference_as_percent_of_the_mean_size": 51.5, "mean_absolute_difference_in_changes_between_members_as_percent_of_their_mean_size": 6.4}}}]}